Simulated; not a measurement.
{"series": "Mo clusters on 4H-SiC(0001), with one H on each top Si atom", "what_changes": "the number of atoms", "about": "These values are gathered from the members' own records, and the series may have further members that aren't given here. A pair of members is compared in the methods that have both. The methods disagree on it if two put it in opposite orders, each by more than any stated margin, and it's otherwise too close to tell if one is within that margin. Signs are counted likewise. A percentage is null where the mean size is within the margin. Agreement between methods doesn't show that they're right.", "quantities": [{"quantity": "energy per atom over the bulk metal, in eV", "methods_and_checks": ["Slab DFT in our DFT code, on the lowest flat and heaped clusters that a search with learned potentials and DFT found. Each semilocal method relaxed those, and any hybrid's or VASP's values are single points. A positive binding is a gain. One that breaks or much stretches a bond of the slab counts as reacted, and is used only where no other was found, or where most clusters react. A cluster is heaped if an atom sits on top of others, or stands over 1.2 Å above one and clearly further from the slab, so an upright one counts. Any other is called flat, and can be tilted, puckered or even three-dimensional. Either may be a saddle. This method missed our own marks against measurements. In r²SCAN+rVV10, dimers' binding on metals had a median error of 47% (0.09 eV; always guessing the measured median gives 34%), too strong in 6 of 14, with the right sign in 10 of 11 changes over 0.1 eV. Lone atoms' binding, nearly all on metals, had a median error of 26% (0.53 eV; always guessing the measured median gives 15%), too strong in 21 of 26, with the right sign in 48 of 62 changes over 0.1 eV. Whether the flat cluster of six is the lower gave the observed wetting in 50 of 59 pairs, and wrongly said 'wets' in 9 and 'does not wet' in 0, while guessing that metals alone are wetted gets 50. No nitride, silica or passivated face was among these. The search can miss a form's lowest cluster, and the slab, its mesh or a sheet's cell can be too small. A search of twice the effort from another seed, on 25 random pairs whose surface mostly stays intact, ended over 0.1 eV lower for 8 of 129 structures and as much higher for 1 (by at most 1.2 eV, or 11% of that one's binding against free atoms). It found 6 forms that the first hadn't, and missed 3. With a denser mesh (and a metal one layer thicker) or a wider sheet, the binding per atom of 12 clusters of four against free atoms moved by at most 0.09 eV (2%). Heaped less flat moved by at most 0.11 eV (10% of its mean size), but for one case whose new search missed the lowest heap, by 2.0 eV."], "members": [{"member": "2 atoms", "note": "In PBEsol its lone adatom is another, from a wider search. The surface reacts, and a lower structure may well have been missed.", "r²SCAN+rVV10": 3.34, "PBEsol": 3.31, "rev-vdW-DF2": 3.27}, {"member": "3 atoms", "note": "In PBEsol its lone adatom is another, from a wider search. The surface reacts, and a lower structure may well have been missed.", "r²SCAN+rVV10": 2.79, "PBEsol": 2.66, "rev-vdW-DF2": 2.62}], "agreement": {"margin": 0.04, "all methods": {"on_each_member's_sign": {"agree": 2, "disagree": 0}, "on_each_pair's_order": {"agree": 1, "disagree": 0}}, "PBEsol against r²SCAN+rVV10": {"on_each_member's_sign": {"agree": 2, "disagree": 0}, "on_each_pair's_order": {"agree": 1, "disagree": 0}, "mean_difference": -0.08, "mean_absolute_difference_as_percent_of_the_mean_size": 2.6, "mean_absolute_difference_in_changes_between_members_as_percent_of_their_mean_size": 18.2}, "rev-vdW-DF2 against r²SCAN+rVV10": {"on_each_member's_sign": {"agree": 2, "disagree": 0}, "on_each_pair's_order": {"agree": 1, "disagree": 0}, "mean_difference": -0.12, "mean_absolute_difference_as_percent_of_the_mean_size": 3.9, "mean_absolute_difference_in_changes_between_members_as_percent_of_their_mean_size": 18.2}}}]}